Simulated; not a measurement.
{"formula": "TcPO5", "space_group": "C2/c", "property": "magnetic ground state among collinear orders", "method": {"name": "r²SCAN", "program": "dft", "known_error": "On insulators without a U in our tests, it told rightly whether a magnet has a net moment or is an antiferromagnet in 124 of 135, missed measured ordered moments by 0.4 μB on average, and gave an order to 9 of 22 that really have none. Its competing phases and elements may have used any of our builds. Put on one zero, their energies agreed within 0.13 meV per atom in nine of ten, but about one magnetic run in fifty ended in another state."}, "notes": ["The moments are spins alone, and a site's is that within a sphere whose radius is about 0.4 of its atom's shortest bond. That holds only a third to three quarters of a 4d or 5d ion's spin.", "A label such as O1 counts that element's sites, in the structure's order."], "caution": "Some of these results are doubtful; see the notes after them.", "structure": {"cell": {"a": 12.175, "b": 12.625, "c": 5.215, "beta": 89.93}, "sites": [["Tc", "8f", 0.1485, 0.0968, 0.2525], ["P", "8f", 0.1182, 0.2717, 0.7748], ["O", "4e", 0, 0.077, 0.25], ["O", "4e", 0, 0.6745, 0.25], ["O", "8f", 0.1268, 0.1852, 0.5786], ["O", "8f", 0.129, 0.2325, 0.0497], ["O", "8f", 0.1694, 0.0187, 0.965], ["O", "8f", 0.1942, 0.3655, 0.7251]], "relaxed_in": "r²SCAN", "starting_structure": "a guess, made by putting other elements into another crystal's structure, and relaxing or resizing it with learned potentials"}, "values": {"magnetic_order": "antiferromagnetic", "kind_of_order_is_decided_in_this_method": true, "net_moment_μB_per_formula_unit": 0.0, "site_moments_μB": {"Tc": [0.55, -0.55], "O1": [0.09, -0.09]}, "list_of_orders": [{"order": "spins opposed in all of the Tc–Tc pairs at 3.57 Å, none at 3.62 Å and none at 5.29 Å", "energy_meV_per_magnetic_atom": -23}, {"order": "the ground state's order (spins opposed in all of the Tc–Tc pairs at 3.57 Å, none at 3.62 Å and all at 5.29 Å)", "energy_meV_per_magnetic_atom": -23}, {"order": "spins opposed in all of the Tc–Tc pairs at 3.57 Å, all at 3.62 Å and none at 5.29 Å (0.4 μB on Tc)", "energy_meV_per_magnetic_atom": -14.2}, {"order": "spins opposed in all of the Tc–Tc pairs at 3.57 Å, all at 3.62 Å and all at 5.29 Å (0.4 μB on Tc)", "energy_meV_per_magnetic_atom": -9.8}, {"order": "parallel spins (0.1 μB on Tc)", "energy_meV_per_magnetic_atom": 0}]}, "ground_state": {"method": "r²SCAN", "program": "dft", "energy_above_hull_meV_per_atom": 0}, "notes_on_the_results": {"notes": ["By their coarse meshes of k-points, the list's energies can be several meV off.", "Spins are opposed in all of the Tc–Tc pairs at 3.57 Å and in none at 3.62 Å. The spins form alternating (001) layers, 2.6 Å apart. The pairs that O bridges at over 140° are Tc–O–Tc at 3.57 Å (155°), all opposed; and Tc–O–Tc at 3.62 Å (164°), all parallel.", "This is the lowest state found from 12 collinear starts. The list's distances and energies, per Tc, are from rougher runs with fewer k-points, on the structure relaxed from parallel spins. With the two compared states relaxed and with the full k-points, this state lies 32 meV per Tc below parallel spins. The order that is lowest in the list has no final run to set against this one, so the pattern of the opposed spins is in doubt. The list leaves out further states, from −5.8 up.", "Without a U, the gap in r²SCAN of a compound with moments on an open d shell can be several times too narrow."]}}